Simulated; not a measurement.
{"formula": "La2Pt5Cu5", "space_group": "Pmmm", "property": "Bader charges", "method": {"name": "r²SCAN, with Bader's analysis of the density", "program": "our DFT code", "known_error": "In our tests on over 100 crystals, our DFT code's and VASP's mean charges of an element differed by 0.01 e in the median, and by about 0.3 e at most, in perchlorates, where our DFT code's match a calculation with all the electrons."}, "notes": ["Sites are numbered by element in the order of the structure's list, and are given only where an element's atoms differ by 0.05 e or more.", "A Bader charge is not an oxidation state: in a salt it's usually smaller, and in an alloy it also counts how the atoms share the space.", "Our own script averages the atoms' charges, and gives any maximum of the density on a bond between two like atoms of a non-metal or metalloid to those atoms.", "Electrons between the atoms, as in an electride, count as an atom's unless the density has a maximum there.", "The values leave out spin–orbit coupling."], "caution": "The crystal's structure or ground state is in some doubt; see the notes after the results.", "structure": {"cell": {"a": 4.068, "b": 5.492, "c": 9.094}, "sites": [["La", "1a", 0, 0, 0], ["La", "1g", 0, 0.5, 0.5], ["Pt", "1d", 0.5, 0, 0.5], ["Pt", "4v", 0.5, 0.2503, 0.2407], ["Cu", "1f", 0.5, 0.5, 0], ["Cu", "2q", 0, 0, 0.3307], ["Cu", "2r", 0, 0.5, 0.1551]], "relaxed_in": "r²SCAN", "starting_structure": "a guess, made by putting other elements into another crystal's structure, and relaxing or resizing it with learned potentials"}, "values": {"mean_charges_e": {"La": 1.71, "Pt": -0.77, "Cu": 0.08}, "charges_of_unlike_sites_e": {"La1": 1.68, "La2": 1.75, "Pt1": -0.69, "Pt2": -0.79, "Cu1": 0.05, "Cu2": 0.14, "Cu3": 0.04}, "mean_basin_volumes_Å3": {"La": 20.3, "Pt": 20.4, "Cu": 12.1}}, "ground_state": {"method": "r²SCAN", "program": "our DFT code", "energy_above_hull_meV_per_atom": 2, "magnetic_order": "none"}, "notes_on_the_results": {"notes": ["The remaining notes are on the crystal's structure and ground state.", "Learned potentials relaxed some other structures of this formula and put them higher, and DFT didn't calculate them, so one may still be lower."]}, "run_times": {"this_property": ["Our DFT code, r²SCAN single point with Bader charges (12 atoms, 432 k-points): 82 s on 4 vCPUs (Intel Xeon)."]}}